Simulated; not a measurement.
{"series": "Adsorption of the hydrides of Si, P, S and Cl on amorphous Si₂N₂O with 1.7 NH₂, 3.4 OH and 3.4 NH per nm²", "what_changes": "the element", "about": "These values are gathered from the members' own records, and the series may have further members that aren't given here. A pair of members is compared in the methods that have both. The methods disagree on it if two put it in opposite orders, each by more than any stated margin, and it's otherwise too close to tell if one is within that margin. Signs are counted likewise. A percentage is null where the mean size is within the margin. Agreement between methods doesn't show that they're right.", "quantities": [{"quantity": "adsorption energy, in eV", "methods_and_checks": ["Plane-wave PAW DFT, with one adsorbate in a periodic slab's cell. A learned potential proposed the poses, r²SCAN+rVV10 relaxed the best, and the other functionals took its lowest structure, which they relaxed again on metals and left as it was elsewhere, so another form may be lower in them. Each value is for the lowest structure found in which the adsorbate stays whole, counted from the clean slab and the free adsorbate, and is negative for binding. A member that reacted in every start, or in effect in its lowest structure, is missing. Reactions weren't searched for and no barrier was calculated, so a member with no remark on a lower product may be only metastable too. Members can also differ in their cell, as each one's coverage shows, and unlike surfaces in their slab's thickness and in how fully they're ended."], "members": [{"member": "SiH4", "note": "0.8 per nm²; no bond to the surface; counted from a metastable form of the clean slab; its class is unchecked against measurements", "r²SCAN+rVV10": -0.3, "rev-vdW-DF2": -0.25, "RPBE-D3": -0.27, "HSE06-D3": -0.35, "ωB97M-V": -0.34}, {"member": "PH3", "note": "0.8 per nm²; no bond to the surface; counted from a metastable form of the clean slab; its class is unchecked against measurements", "r²SCAN+rVV10": -0.34, "rev-vdW-DF2": -0.29, "RPBE-D3": -0.31, "HSE06-D3": -0.38, "ωB97M-V": -0.35}, {"member": "H2S", "note": "0.8 per nm²; hydrogen-bonded; counted from a metastable form of the clean slab; its class is unchecked against measurements", "r²SCAN+rVV10": -0.41, "rev-vdW-DF2": -0.38, "RPBE-D3": -0.43, "HSE06-D3": -0.46, "ωB97M-V": -0.38}, {"member": "HCl", "note": "0.8 per nm²; hydrogen-bonded; counted from a metastable form of the clean slab; the search also met a lower product of a reaction, at -1.07 eV in r²SCAN+rVV10; its class is unchecked against measurements", "r²SCAN+rVV10": -0.59, "rev-vdW-DF2": -0.57, "RPBE-D3": -0.5, "HSE06-D3": -0.61, "ωB97M-V": -0.45}], "agreement": {"margin": 0.05, "all methods": {"on_each_member's_sign": {"agree": 4, "disagree": 0}, "on_each_pair's_order": {"agree": 3, "disagree": 0, "too_close_to_tell": 3}}, "rev-vdW-DF2 against r²SCAN+rVV10": {"on_each_member's_sign": {"agree": 4, "disagree": 0}, "on_each_pair's_order": {"agree": 5, "disagree": 0, "too_close_to_tell": 1}, "mean_difference": 0.0375, "mean_absolute_difference_as_percent_of_the_mean_size": 9.1, "mean_absolute_difference_in_changes_between_members_as_percent_of_their_mean_size": 11.7}, "RPBE-D3 against r²SCAN+rVV10": {"on_each_member's_sign": {"agree": 4, "disagree": 0}, "on_each_pair's_order": {"agree": 5, "disagree": 0, "too_close_to_tell": 1}, "mean_difference": 0.0325, "mean_absolute_difference_as_percent_of_the_mean_size": 10.4, "mean_absolute_difference_in_changes_between_members_as_percent_of_their_mean_size": 35.1}, "HSE06-D3 against r²SCAN+rVV10": {"on_each_member's_sign": {"agree": 4, "disagree": 0}, "on_each_pair's_order": {"agree": 5, "disagree": 0, "too_close_to_tell": 1}, "mean_difference": -0.04, "mean_absolute_difference_as_percent_of_the_mean_size": 9.8, "mean_absolute_difference_in_changes_between_members_as_percent_of_their_mean_size": 10.6}, "ωB97M-V against r²SCAN+rVV10": {"on_each_member's_sign": {"agree": 4, "disagree": 0}, "on_each_pair's_order": {"agree": 3, "disagree": 0, "too_close_to_tell": 3}, "mean_difference": 0.03, "mean_absolute_difference_as_percent_of_the_mean_size": 13.4, "mean_absolute_difference_in_changes_between_members_as_percent_of_their_mean_size": 61.7}}}]}